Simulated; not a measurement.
{"film": "amorphous In–Ga oxide (In:Ga = 1:2)", "defect": "an oxygen vacancy", "series": "Oxygen vacancies in amorphous In–Ga oxide (In:Ga = 1:2), from site to site", "method": "Plane-wave PAW DFT in our DFT code, at the one k-point (¼, ¼, ¼) and at the film's own fixed lattice. r²SCAN found the structures, with the middle of a smooth cutoff at 330 eV in the searches and then at 540 eV. HSE06, DD-PBE0 and HISS are single points at those structures, at 510 eV. DD-PBE0 has 1/ε∞ = 0.284 of exact exchange, by the film's calculated ε∞, and HISS is a double range-separated hybrid. An even number of electrons was relaxed without spin, and then tested for a lower magnetic state in r²SCAN, but in the hybrids only at saddles with a narrow gap. \"HSE06, relaxed\" is no single point, but has each structure converged again in HSE06. At each charge DFT relaxed starting structures about the site, and for a full shell that stayed there a learned potential proposed more. The lowest form at the site was taken, which needn't be the lowest in the cell. Where hops were searched, it then settled, step by step, into any lower minimum that it reaches with its electrons kept, either over less than 0.2 eV or, if that minimum is no hop away, by a way no higher than its lowest hop. Values are for the settled form unless they say otherwise. A vacancy lies at that O site of the perfect film which is left over when all O are matched to those by the least movement, so it can move while trapped electrons stay on some of the same metals. An ionised one often settles at another site, and its main level then includes that move. Annealing, which wasn't done, would let an ionised one find lower sites and the glass close up further about it, and so raise its levels. A hop moves an O or H by over 1.5 Å to another site, or changes what an H is bonded to. It keeps any trapped electrons at every minimum and saddle on its way, and in r²SCAN has a barrier back of at least 0.15 eV. Its barrier is r²SCAN's highest saddle over the start, with no zero-point energy or correction for images. Where it has several, those within 0.1 eV of that one were tested too, and some lower ones, as where its prefactor is large. Its rate adds the waiting time over any of them that lengthens the wait by a quarter or more in some method. An untested one may still be the slowest. A rate is along that one way, and counts no time in any minimum but the start. A hop's end may fall further. A single hop may be undone, so these aren't the activation energies of diffusion. Climbing-image nudged elastic bands (NEBs) ran towards the likeliest neighbouring minima. A saddle was sought at each hump, and any that converged was relaxed down both sides, until saddles, or NEBs with no hump, joined the two ends, or a few rounds had run. The lowest hops found are given, with each sort of end in turn. Rates are from harmonic transition-state theory with quantum modes and no thermal expansion, times Skodje and Truhlar's tunnelling factor for a parabolic barrier. A prefactor is one saddle's rate divided by exp(−barrier/kT), so it includes the zero-point energy, which the barrier leaves out. Every method's rate has r²SCAN's prefactor, in which any other mode within 15 cm⁻¹ of zero counts as 15. The modes are the whole cell's, at the lower cutoff. Structures and charges are r²SCAN's. In, Ga and Zn count as bonded to O within 2.65, 2.35 and 2.5 Å, and to H within 2.45, 2.2 and 2.25. A bond to O is broken or made if it passes that by 0.15 Å on both sides. Coordinates are in Å from the O, the vacant site, the H or the middle of two H.", "film's_making": "The film is modelled by 8 cubic, periodic and stoichiometric cells of 180 atoms, with no surface and no hydrogen of their own. A learned potential cooled each from a melt, at 10 K/ps from 1,900 to 700 K, at no pressure. r²SCAN relaxed the cells to zero pressure, though a cube keeps a shear stress of about 1 GPa, and aged them: it put a vacancy (neutral, and +2) or a proton at each O, or a hydride beside each metal atom, relaxed, undid that and relaxed again, and kept any form that was over 0.04 eV lower with no O–O or metal–metal bond. A wider search can still find lower ones. A sputtered or ALD film isn't made so, and its structure may differ.", "known_errors": "At 34 sites r²SCAN's search was repeated with twice the effort and another seed. Of their 50 lowest barriers, 37 stayed within 0.05 eV. The rest moved by a median of 24%, and three several-fold, mostly as the defect began in another form. At the full cutoff and with opposite finite differences, 12 hops' r²SCAN prefactors moved by 0.08 of a decade (root mean square; 20%), but the harmonic approximation itself wasn't tested. Converged again in cells eight times as large, in r²SCAN at the lower cutoff, 61 barriers moved by 0.10 eV (root mean square; 12% of their mean), and most where the defect rearranges the film widely. Nine more had saddles whose filled level lay over r²SCAN's conduction edge or within 0.3 eV of it, and at least four of those ionised. Even with their electrons kept at the defect, the nine fell by 25% on average (17% in HSE06 at those structures), and two by over 75%. At the same structures, 31 r²SCAN barriers differed in VASP by 0.05 eV (root mean square; 6%). Against the RPA at the same structures, 36 barriers of defects with H were on average 12% lower in r²SCAN, and 7 to 8% in HSE06 and DD-PBE0, while HISS's scattered by 12%. For 24 of bare vacancies, the root mean square difference was 5% in HSE06 and DD-PBE0, 10% in r²SCAN and 14% in HISS. ", "lab_check": "We found no measured barrier or rate that is known to be this defect's, so these values are unchecked. Models of films' anneals and transistors' drift that were built on like calculations have missed their tests against measurements.", "cell": {"atoms": "In24 Ga48 O108", "side_Å": 13.04, "film's_density_g/cm³": 5.82}, "site": "cell 5, site 87 (In2Ga2), an O that was chosen at random, apart from its cell's others", "charges": [{"charge": "+2", "start": {"vacant_O_site_in_the_perfect_film,_which_isn't_the_chosen_one": {"its_metals_(and_how_many_O_each_has)": "Ga at 1.95 Å (5 O), In at 2.14 Å (5 O), In at 2.23 Å (6 O)", "Bader_charge_e": -1.31, "electron's_potential_energy_over_the_mean_at_O_eV": 0.82}}, "search": "33 relaxations at neighbouring places, 53 NEBs and 58 saddles, after pooling with another search in this cell", "hops": [{"hop": "the vacancy moves", "saddles_on_the_way": 6, "at_the_highest": "a rearrangement on the way", "film's_change": {"furthest_move": "O by 2.49 Å", "move_over_0.5_Å": "9 O, 3 Ga and 3 In", "bonds_broken": "5 In–O and 8 Ga–O", "bonds_made": "4 In–O and 5 Ga–O"}, "saddle": {"its_unstable_mode_moves_most": "O", "moving_O's_metals": "In at 2.04 Å (5 O), In at 2.25 Å (6 O), In at 2.32 Å (6 O)", "atoms_within_3.5_Å_of_the_moving_O_xyz": "O 0.00 0.00 0.00; In 0.79 1.87 -0.22; In -2.20 -0.44 0.13; In 2.03 -0.78 0.82; Ga 0.02 -1.60 -1.79; O -1.24 -2.29 -0.55; O 1.67 -1.92 -0.89; O -0.36 -0.19 -2.91; O 0.55 -1.96 2.13; O 2.32 1.33 1.26; O -2.11 -0.45 2.25; O -0.96 2.40 -1.81; O -0.29 2.94 1.16; In -1.59 1.70 2.46; Ga -0.65 -1.06 3.16; O -2.90 1.67 0.66", "imaginary_wavenumber_cm⁻¹": 72}, "end": {"metals_about_the_emptied_site": "In2Ga2"}, "end_over_the_start_eV": {"r²SCAN": 0.57, "HSE06": 0.71, "DD-PBE0": 0.77, "HISS": 0.95, "HSE06, relaxed": 0.75}, "barrier_eV": {"r²SCAN": 0.77, "HSE06": 1.0, "DD-PBE0": 1.08, "HISS": 1.32, "HSE06, relaxed": 1.04}, "barrier's_range_across_methods": {"eV": 0.55, "percent_of_their_mean": 53}, "zero-point_change_eV": -0.12, "other_saddles_that_slow_it": [{"over_r²SCAN's_highest_eV": {"r²SCAN": -0.01, "HSE06": 0.03, "DD-PBE0": 0.03, "HISS": 0.03}, "imaginary_wavenumber_cm⁻¹": 40, "zero-point_change_eV": -0.13, "prefactor_THz": {"100 °C": 3400.0, "250 °C": 2000.0, "400 °C": 1600.0}}], "rates": {"100 °C": {"prefactor_THz": 1500.0, "log10_of_the_rate_per_second": {"r²SCAN": 4.7, "HSE06": 1.4, "DD-PBE0": 0.3, "HISS": -3.0, "HSE06, relaxed": 0.9}, "range_in_decades": 7.7}, "250 °C": {"prefactor_THz": 940.0, "log10_of_the_rate_per_second": {"r²SCAN": 7.4, "HSE06": 5.1, "DD-PBE0": 4.3, "HISS": 2.0, "HSE06, relaxed": 4.7}, "range_in_decades": 5.5}, "400 °C": {"prefactor_THz": 770.0, "log10_of_the_rate_per_second": {"r²SCAN": 9.0, "HSE06": 7.2, "DD-PBE0": 6.6, "HISS": 4.7, "HSE06, relaxed": 6.9}, "range_in_decades": 4.2}}, "notes": ["Its rates count the other saddle given too, while the barrier and the prefactor beside them are those of r²SCAN's highest alone. A height over it is from single points at both saddles, as the search left them, with spin tested only at a narrow gap. Relaxed HSE06 takes HSE06's."]}, {"hop": "the vacancy moves", "saddles_on_the_way": 1, "film's_change": {"furthest_move": "O by 1.63 Å", "move_over_0.5_Å": "2 O and 3 In", "bonds_broken": "4 In–O", "bonds_made": "3 In–O and 1 Ga–O"}, "saddle": {"its_unstable_mode_moves_most": "O", "moving_O's_metals": "Ga at 1.82 Å (5 O), In at 2.02 Å (5 O)", "atoms_within_3.5_Å_of_the_moving_O_xyz": "O 0.00 0.00 0.00; Ga 0.64 -0.87 -1.46; In -1.88 0.67 0.34; O 2.20 -1.30 -0.45; Ga 0.49 0.21 2.66; O -1.22 0.71 2.39; O 2.06 0.89 1.83; O -0.19 0.10 -2.98; O 1.00 -1.51 2.52; In 1.86 2.45 0.49; O -2.59 0.73 -1.67; O -0.41 -2.26 -2.22; O -0.43 2.89 -1.53; In 0.24 -3.06 1.45; Ga -1.27 1.69 -2.76", "imaginary_wavenumber_cm⁻¹": 105}, "end": {"metals_about_the_emptied_site": "In2Ga"}, "end_over_the_start_eV": {"r²SCAN": 0.48, "HSE06": 0.39, "DD-PBE0": 0.4, "HISS": 0.43, "HSE06, relaxed": 0.44}, "barrier_eV": {"r²SCAN": 0.91, "HSE06": 0.8, "DD-PBE0": 0.79, "HISS": 0.79, "HSE06, relaxed": 0.84}, "barrier's_range_across_methods": {"eV": 0.12, "percent_of_their_mean": 14}, "zero-point_change_eV": 0.02, "rates": {"100 °C": {"prefactor_THz": 5.8, "log10_of_the_rate_per_second": {"r²SCAN": 0.5, "HSE06": 2.0, "DD-PBE0": 2.1, "HISS": 2.1, "HSE06, relaxed": 1.4}, "range_in_decades": 1.6}, "250 °C": {"prefactor_THz": 6.6, "log10_of_the_rate_per_second": {"r²SCAN": 4.0, "HSE06": 5.1, "DD-PBE0": 5.2, "HISS": 5.2, "HSE06, relaxed": 4.7}, "range_in_decades": 1.2}, "400 °C": {"prefactor_THz": 6.9, "log10_of_the_rate_per_second": {"r²SCAN": 6.0, "HSE06": 6.8, "DD-PBE0": 6.9, "HISS": 6.9, "HSE06, relaxed": 6.6}, "range_in_decades": 0.9}}}, {"hop": "the vacancy moves", "saddles_on_the_way": 3, "film's_change": {"furthest_move": "O by 2.29 Å", "move_over_0.5_Å": "3 O and 2 In", "bonds_broken": "4 In–O and 1 Ga–O", "bonds_made": "5 In–O and 1 Ga–O"}, "saddle": {"its_unstable_mode_moves_most": "O", "moving_O's_metals": "Ga at 1.78 Å (4 O), In at 1.96 Å (6 O)", "atoms_within_3.5_Å_of_the_moving_O_xyz": "O 0.00 0.00 0.00; Ga -1.17 0.57 1.20; In 1.71 -0.78 -0.58; O -2.46 1.34 0.05; O 0.68 -0.68 -2.63; O -1.94 -1.58 -1.33; O -0.39 2.09 1.96; Ga -0.75 -2.83 -0.48; O 2.76 1.12 0.00; O 0.46 -0.30 2.99; In 1.41 2.62 0.95; O -2.29 -0.59 2.12; O 2.21 -2.20 0.90; O 0.90 -3.01 -1.27; Ga 0.78 -2.11 2.56; Ga -1.09 -1.31 -3.01; O -0.35 -3.20 1.32", "imaginary_wavenumber_cm⁻¹": 150}, "end": {"metals_about_the_emptied_site": "In3Ga"}, "end_over_the_start_eV": {"r²SCAN": 0.48, "HSE06": 0.42, "DD-PBE0": 0.42, "HISS": 0.41, "HSE06, relaxed": 0.48}, "barrier_eV": {"r²SCAN": 1.13, "HSE06": 1.07, "DD-PBE0": 1.07, "HISS": 1.08, "HSE06, relaxed": 1.12}, "barrier's_range_across_methods": {"eV": 0.06, "percent_of_their_mean": 5}, "zero-point_change_eV": -0.01, "rates": {"100 °C": {"prefactor_THz": 11.0, "log10_of_the_rate_per_second": {"r²SCAN": -2.2, "HSE06": -1.4, "DD-PBE0": -1.4, "HISS": -1.5, "HSE06, relaxed": -2.1}, "range_in_decades": 0.8}, "250 °C": {"prefactor_THz": 11.0, "log10_of_the_rate_per_second": {"r²SCAN": 2.2, "HSE06": 2.8, "DD-PBE0": 2.7, "HISS": 2.6, "HSE06, relaxed": 2.3}, "range_in_decades": 0.6}, "400 °C": {"prefactor_THz": 11.0, "log10_of_the_rate_per_second": {"r²SCAN": 4.6, "HSE06": 5.1, "DD-PBE0": 5.0, "HISS": 5.0, "HSE06, relaxed": 4.7}, "range_in_decades": 0.4}}}, {"hop": "the vacancy moves", "saddles_on_the_way": 1, "film's_change": {"furthest_move": "O by 2.29 Å", "move_over_0.5_Å": "8 O, 1 Ga and 1 In", "bonds_broken": "2 In–O and 2 Ga–O", "bonds_made": "1 In–O and 4 Ga–O"}, "saddle": {"its_unstable_mode_moves_most": "O", "moving_O's_metals": "Ga at 1.91 Å (5 O), In at 2.03 Å (5 O), Ga at 2.08 Å (5 O)", "atoms_within_3.5_Å_of_the_moving_O_xyz": "O 0.00 0.00 0.00; Ga 0.61 1.21 -1.35; In -0.31 -0.04 2.00; Ga 1.65 -1.27 0.05; O 1.61 -0.44 -1.75; O 0.97 -1.73 1.72; O 1.33 2.55 -0.19; O -0.98 1.78 -2.13; Ga -2.71 -1.14 0.27; O -2.08 -1.11 1.95; O 1.11 -2.76 -0.99; O -0.94 2.06 2.26; Ga 0.79 -2.02 -2.73", "imaginary_wavenumber_cm⁻¹": 82}, "end": {"metals_about_the_emptied_site": "InGa2"}, "end_over_the_start_eV": {"r²SCAN": 0.82, "HSE06": 0.82, "DD-PBE0": 0.83, "HISS": 0.95}, "barrier_eV": {"r²SCAN": 1.32, "HSE06": 1.27, "DD-PBE0": 1.26, "HISS": 1.25, "HSE06, relaxed": 1.31}, "barrier's_range_across_methods": {"eV": 0.08, "percent_of_their_mean": 6}, "zero-point_change_eV": 0.03, "rates": {"100 °C": {"prefactor_THz": 0.49, "log10_of_the_rate_per_second": {"r²SCAN": -6.2, "HSE06": -5.5, "DD-PBE0": -5.3, "HISS": -5.1, "HSE06, relaxed": -6.0}, "range_in_decades": 1.0}, "250 °C": {"prefactor_THz": 0.58, "log10_of_the_rate_per_second": {"r²SCAN": -1.0, "HSE06": -0.5, "DD-PBE0": -0.4, "HISS": -0.2, "HSE06, relaxed": -0.8}, "range_in_decades": 0.7}, "400 °C": {"prefactor_THz": 0.62, "log10_of_the_rate_per_second": {"r²SCAN": 1.9, "HSE06": 2.3, "DD-PBE0": 2.4, "HISS": 2.5, "HSE06, relaxed": 2.0}, "range_in_decades": 0.6}}, "notes": ["At the end, relaxing in HSE06 led to another structure, with a move of 0.6 Å, so that has no value."]}]}, {"charge": "0", "start": {"vacant_O_site_in_the_perfect_film": {"its_metals_(and_how_many_O_each_has)": "Ga at 1.85 Å (4 O), In at 2.12 Å (5 O), In at 2.19 Å (6 O), Ga at 2.21 Å (5 O)", "Bader_charge_e": -1.31, "electron's_potential_energy_over_the_mean_at_O_eV": -0.64}, "trapped_electrons": {"of_the_highest_filled_level": "Ga with 3 O has 20% (and gains 0.72 e), In with 4 O has 12% (and gains 0.43 e)", "closest_of_those_metals": "Ga–In at 2.82 Å, against 3.46 in the perfect film"}}, "search": "14 relaxations at neighbouring places, 17 NEBs and 14 saddles", "ionising": "It can give electrons to the conduction band. In r²SCAN the lowest such way found has its top 0.81 eV over the start. That is only an upper bound, and has no rate, since the band lies well over its true edge at this k-point. That way is lower than any hop that was found at this charge, so in r²SCAN it would probably ionise first.", "hops": [{"hop": "the vacancy moves", "saddles_on_the_way": 1, "film's_change": {"furthest_move": "O by 2.87 Å", "move_over_0.5_Å": "2 O, 1 Ga and 1 In", "bonds_broken": "3 In–O and 1 Ga–O", "bonds_made": "2 In–O and 3 Ga–O"}, "saddle": {"its_unstable_mode_moves_most": "O", "moving_O's_metals": "In at 2.16 Å (5 O), In at 2.21 Å (5 O), Ga at 2.23 Å (4 O), In at 2.27 Å (5 O)", "atoms_within_3.5_Å_of_the_moving_O_xyz": "O 0.00 0.00 0.00; In 2.11 0.42 0.18; In -0.98 -0.94 1.74; Ga -0.74 2.09 -0.31; In 0.01 0.07 -2.27; O -1.38 1.03 2.29; O 1.53 0.96 2.24; O -2.53 1.45 -0.26; O 2.45 -0.51 -1.76; Ga -2.99 -0.27 -0.73; O -2.03 -0.58 -2.26; O 0.20 3.07 0.98; O -2.97 -1.21 0.85; Ga 0.09 2.19 2.65", "imaginary_wavenumber_cm⁻¹": 201}, "end": {"trapped_electrons": {"of_the_highest_filled_level": "In with 3 O has 38% (and gains 0.98 e)"}, "metals_about_the_emptied_site": "In4"}, "end_over_the_start_eV": {"r²SCAN": -0.07, "HSE06": -0.11, "DD-PBE0": -0.1, "HISS": -0.08, "HSE06, relaxed": -0.11}, "barrier_eV": {"r²SCAN": 1.13, "HSE06": 1.31, "DD-PBE0": 1.45, "HISS": 1.74, "HSE06, relaxed": 1.33}, "barrier's_range_across_methods": {"eV": 0.6, "percent_of_their_mean": 43}, "zero-point_change_eV": -0.07, "rates": {"100 °C": {"prefactor_THz": 180.0, "log10_of_the_rate_per_second": {"HSE06": -3.4, "DD-PBE0": -5.3, "HISS": -9.2, "HSE06, relaxed": -3.6}, "range_in_decades": 5.8}, "250 °C": {"prefactor_THz": 140.0, "log10_of_the_rate_per_second": {"HSE06": 1.5, "DD-PBE0": 0.2, "HISS": -2.6, "HSE06, relaxed": 1.4}, "range_in_decades": 4.1}, "400 °C": {"prefactor_THz": 130.0, "log10_of_the_rate_per_second": {"HSE06": 4.3, "DD-PBE0": 3.3, "HISS": 1.1, "HSE06, relaxed": 4.2}, "range_in_decades": 3.2}}, "notes": ["At the saddle, in r²SCAN, the highest filled level lies over the conduction edge or within 0.3 eV of it, so in a larger cell the band may take its electrons."]}]}], "note_on_the_runs": "A run of rough relaxations has up to four, with the time of all and the steps of the longest.", "run_times": ["rough r²SCAN relaxations of a search, in our DFT code, 15 runs (179 atoms): 107 to 917 s each on 4 vCPUs (AMD EPYC, Intel Xeon).", "rough r²SCAN bands, with their saddles and descents, in our DFT code, 55 runs (179 atoms): 132 to 7,446 s each on 4 vCPUs (AMD EPYC, Intel Xeon).", "rough r²SCAN bands, with their saddles and descents, in our DFT code, 15 runs (179 atoms): 127 to 1,767 s each on 8 vCPUs (AMD EPYC, Intel Xeon).", "a rough r²SCAN saddle and its descents, in our DFT code, 6 runs (179 atoms): 210 to 451 s each on 4 vCPUs (AMD EPYC, AMD EPYC 9755).", "r²SCAN saddle search and single point, in our DFT code, 6 runs (179 atoms): 204 to 524 s each on 8 vCPUs (AMD EPYC, AMD EPYC 9755, Intel Xeon).", "single points in HSE06, DD-PBE0, HISS, with the search for lower states, in our DFT code, 10 runs (179 atoms): 39 to 126 s each on one H100.", "HSE06 saddle search and single point, in our DFT code, 5 runs (179 atoms): 33 to 48 s each on one H100.", "r²SCAN relaxation and single point, in our DFT code, 5 runs (179 atoms): 266 to 1,155 s each on 8 vCPUs (AMD EPYC, AMD EPYC 9755, Intel Xeon).", "HSE06 relaxation and single point, in our DFT code, 5 runs (179 atoms): 22 to 28 s each on one H100.", "the whole cell's rough r²SCAN force constants, by finite differences, in our DFT code, 9 runs (179 atoms): 187 to 231 s each on one H100.", "single points in r²SCAN, HSE06, DD-PBE0, HISS, with the search for lower states, in our DFT code, 3 runs (179 atoms): 42 to 46 s each on one H100."]}